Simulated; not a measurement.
{"formula": "ScAs3S6", "space_group": "P2_1/m", "property": "Seebeck coefficient against doping and temperature", "of": {"carriers": "holes"}, "method": {"name": "Boltzmann equation at a constant relaxation time, on HSE06's bands with spin–orbit coupling, as our own script fitted them to its levels and r²SCAN's", "program": "The DFT code and BoltzTraP2 26.3.1", "known_error": "In our tests on 16 doped crystals with gaps under 1 eV in r²SCAN, it missed 66 measured coefficients by 20 μV/K in the median, and nine in ten by under 70."}, "notes": ["BoltzTraP2 interpolated the bands from 285 k-points that symmetry leaves distinct, and misses further points near the edges by about 1 meV.", "Each mass is that of one parabolic band with as many holes and the same conductivity or Seebeck coefficient.", "While one sign of carrier conducts, the coefficient depends on how the relaxation time changes with energy, and not on its length. The second set of values has scattering in proportion to the density of states, which in doped crystals missed measurements by more, nearly always falling short, and sometimes had the wrong sign.", "The highest power factor is sought among the dopings of 10¹⁷ to 10²¹ per cm³ that give the coefficient the carriers' own sign, and leave the Fermi level within 0.5 eV of the gap.", "Doping only moves the Fermi level in the static crystal's bands, which is crude at 10²¹ per cm³. Phonon drag and polarons are left out, and whether the crystal can be so doped or so heated isn't calculated."], "caution": "Some of these results are doubtful; see the notes after them.", "values": {"net_doping_per_cm3": [1e+18, 1e+19, 1e+20, 1e+21], "seebeck_coefficient_microvolt_per_K": {"300 K": [569, 372, 178, 15], "600 K": [627, 429, 230, 34], "900 K": [634, 455, 256, 56]}, "seebeck_coefficient_with_scattering_by_density_of_states_microvolt_per_K": {"300 K": [544, 347, 166, 51], "600 K": [634, 436, 243, 69], "900 K": [645, 477, 281, 71]}, "seebeck_coefficient_by_axis_microvolt_per_K": {"best conducting": {"300 K": [588, 390, 197, 28], "600 K": [651, 453, 254, 49], "900 K": [652, 479, 280, 67]}, "second": {"300 K": [530, 332, 140, -69], "600 K": [590, 392, 201, -62], "900 K": [612, 420, 219, -16]}, "third": {"300 K": [591, 392, 186, -87], "600 K": [598, 398, 183, -91], "900 K": [587, 396, 190, -48]}}, "conductivity_over_relaxation_time_1e18_per_ohm_m_s": {"300 K": [0.021, 0.2, 2.0, 15], "600 K": [0.019, 0.19, 1.9, 15], "900 K": [0.018, 0.18, 1.7, 14]}, "conductivity_over_relaxation_time_by_axis_1e18_per_ohm_m_s": {"best conducting": {"300 K": [0.03, 0.3, 3.1, 39], "600 K": [0.033, 0.33, 3.4, 39], "900 K": [0.035, 0.35, 3.5, 38]}, "second": {"300 K": [0.02, 0.2, 1.7, 4.6], "600 K": [0.013, 0.13, 1.2, 4.0], "900 K": [0.011, 0.11, 1.0, 3.9]}, "third": {"300 K": [0.011, 0.11, 1.2, 1.4], "600 K": [0.01, 0.1, 0.96, 1.5], "900 K": [0.0079, 0.078, 0.71, 1.5]}}, "undoped_seebeck_coefficient_microvolt_per_K": {"600 K": -583, "900 K": -406}, "undoped_seebeck_coefficient_with_scattering_by_density_of_states_microvolt_per_K": {"600 K": -824, "900 K": -516}, "undoped_seebeck_coefficient_by_axis_microvolt_per_K": {"best conducting": {"600 K": -744, "900 K": -495}, "second": {"600 K": -37, "900 K": -41}, "third": {"600 K": -10, "900 K": 25}}, "undoped_conductivity_over_relaxation_time_1e18_per_ohm_m_s": {"600 K": 4.8e-05, "900 K": 0.0043}, "undoped_conductivity_over_relaxation_time_by_axis_1e18_per_ohm_m_s": {"best conducting": {"600 K": 0.00011, "900 K": 0.011}, "second": {"600 K": 1.8e-05, "900 K": 0.0014}, "third": {"600 K": 1.4e-05, "900 K": 0.001}}, "undoped_carriers_of_each_sign_per_cm3": {"600 K": 640000000000000.0, "900 K": 6.2e+16}, "fermi_level_below_the_valence_band_top_eV": {"300 K": [-0.11, -0.05, 0.02, 0.25], "600 K": [-0.27, -0.15, -0.02, 0.26], "900 K": [-0.44, -0.26, -0.07, 0.26]}, "conductivity_mass_in_electron_masses": {"300 K": [1.4, 1.4, 1.4, 1.9], "600 K": [1.5, 1.5, 1.5, 1.9], "900 K": [1.6, 1.6, 1.6, 1.9]}, "seebeck_mass_in_electron_masses": {"300 K": [1.8, 1.8, 1.7, 0.5], "600 K": [1.4, 1.4, 1.3, 0.57], "900 K": [1.2, 1.2, 1.1, 0.63]}, "highest_power_factor_over_relaxation_time_1e10_W_per_m_K2_s": {"300 K": 6.4, "600 K": 11, "900 K": 13}, "doping_at_that_power_factor_per_cm3": {"300 K": 1e+20, "600 K": 2e+20, "900 K": 2e+20}, "seebeck_coefficient_at_that_power_factor_microvolt_per_K": {"300 K": 166, "600 K": 180, "900 K": 185}, "gap_of_these_bands_eV": 1.25}, "structure": {"cell": {"a": 10.921, "b": 3.531, "c": 11.407, "beta": 101.94}, "sites": [["Sc", "2e", 0.1827, 0.25, 0.0266], ["As", "2e", 0.3308, 0.25, 0.426], ["As", "2e", 0.6021, 0.25, 0.1546], ["As", "2e", 0.9607, 0.25, 0.72], ["S", "2e", 0.1191, 0.25, 0.4318], ["S", "2e", 0.2558, 0.25, 0.7905], ["S", "2e", 0.6226, 0.25, 0.4379], ["S", "2e", 0.6296, 0.25, 0.9642], ["S", "2e", 0.7835, 0.25, 0.7922], ["S", "2e", 0.9636, 0.25, 0.1042]], "relaxed_in": "r²SCAN+rVV10", "starting_structure": "a guess, made by putting other elements into a known structure and scaling its cell"}, "ground_state": {"method": "r²SCAN+rVV10", "program": "dft", "energy_above_hull_meV_per_atom": 63, "magnetic_order": "none"}, "notes_on_the_results": {"notes": ["The bands are r²SCAN's, corrected by a fit to HSE06's own levels at 36 k-points. Near the edges the fit misses a point that is left out of it by about 4 meV, on average.", "The bands have a gap of 1.25 eV, against a gap of 0.78 eV in r²SCAN with spin–orbit coupling.", "Within 0.3 eV of their top, the valence bands have maxima at Γ (one valley).", "The undoped crystal's own electrons and holes change the coefficient by 10 μV/K or more up to 10¹⁸ per cm³ at 900 K, and the second set's often at heavier doping and lower temperature too. Those values hang on the gap, and on giving electrons and holes the same relaxation time.", "The undoped values hang on the gap, and the coefficient above all on the assumption that electrons and holes have the same relaxation time. At 600 and 900 K they hold only for a perfect crystal, since a real one's defects can outnumber so few carriers. At 600 K the coefficient can be tens of μV/K off, since the sums count no state over 18 kT from the Fermi level. At 300 K the gap is too wide for the sums to give them.", "The values without an axis are for grains of all orientations side by side. In so low a symmetry the axes are the conductivity's principal ones, which are found anew at each doping and temperature. It can conduct under 5% as well along the third as it does at best, so the coefficient there is of little use, and a few carriers of the other sign can set it.", "The remaining notes are on the crystal's structure and ground state.", "At its size, the gap in r²SCAN+rVV10 is typically 20 to 40% too narrow, by our tests, and can be under half the real one."]}, "run_times": {"this_property": ["r²SCAN single point (20 atoms, 24 k-points): 11 s on 4 vCPUs (AMD EPYC).", "r²SCAN single point (20 atoms, 96 k-points): 8 s on 16 vCPUs (AMD EPYC).", "r²SCAN single point with band energies, 3 runs (20 atoms, 56 k-points): from 7 s (bands at 12 k-points) to 19 s (bands at 111 k-points) on 16 vCPUs (AMD EPYC), summing to 34 s.", "r²SCAN+SOC single point with band energies, 8 runs (20 atoms, 40 k-points): from 17 s (bands at 6 k-points) to 72 s (bands at 72 k-points) on 16 vCPUs (AMD EPYC), summing to 6.0 min.", "Gaussian-process model of a hybrid's correction to the bands, 3 runs: 2 to 3 s each on 4 vCPUs, summing to 7 s.", "HSE06+SOC single point with band energies, 5 runs (20 atoms, 15 k-points, bands at 6 k-points, light settings): 74 to 88 s each on 32 vCPUs, summing to 6.5 min.", "BoltzTraP2, band interpolation and Boltzmann transport (20 atoms, 14 bands, 285 irreducible k-points): 3 s on 4 vCPUs (Intel Xeon).", "BoltzTraP2, band interpolation and search for valleys (20 atoms, 14 bands, 285 irreducible k-points): 3 s on 4 vCPUs (AMD EPYC).", "Together these used 5.3 vCPU-hours."]}}